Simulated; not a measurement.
{"series": "Adsorption of the compounds MCp2 on a free monolayer of WS₂", "what_changes": "the central atom M", "about": "These values are gathered from the members' own records, and the series may have further members that aren't given here. A pair of members is compared in the methods that have both. The methods disagree on it if two put it in opposite orders, each by more than any stated margin, and it's otherwise too close to tell if one is within that margin. Signs are counted likewise. A percentage is null where the mean size is within the margin. Agreement between methods doesn't show that they're right.", "quantities": [{"quantity": "adsorption energy, in eV", "methods_and_checks": ["Plane-wave PAW DFT, with one adsorbate in a periodic slab's cell. A learned potential proposed the poses, r²SCAN+rVV10 relaxed the best, and the other functionals took its lowest structure, which they relaxed again on metals and left as it was elsewhere, so another form may be lower in them. Each value is for the lowest structure found in which the adsorbate stays whole, counted from the clean slab and the free adsorbate, and is negative for binding. A member that reacted in every start, or in effect in its lowest structure, is missing. Reactions weren't searched for and no barrier was calculated, so a member with no remark on a lower product may be only metastable too. Members can also differ in their cell, as each one's coverage shows, and unlike surfaces in their slab's thickness and in how fully they're ended."], "members": [{"member": "MgCp2", "note": "0.7 per nm²; no bond to the surface; its class is unchecked against measurements", "r²SCAN+rVV10": -0.51, "rev-vdW-DF2": -0.49, "RPBE-D3": -0.5, "HSE06-D3": -0.69, "ωB97M-V": -0.62}, {"member": "CoCp2", "note": "0.7 per nm²; no bond to the surface; its class is unchecked against measurements; its own record has a doubt", "r²SCAN+rVV10": -0.57, "rev-vdW-DF2": -0.59, "RPBE-D3": -0.58, "HSE06-D3": -0.67}, {"member": "RuCp2", "note": "0.7 per nm²; no bond to the surface; its class is unchecked against measurements", "r²SCAN+rVV10": -0.47, "rev-vdW-DF2": -0.43, "RPBE-D3": -0.48, "HSE06-D3": -0.66, "ωB97M-V": -0.57}], "agreement": {"margin": 0.05, "all methods": {"on_each_member's_sign": {"agree": 3, "disagree": 0}, "on_each_pair's_order": {"agree": 0, "disagree": 0, "too_close_to_tell": 3}}, "rev-vdW-DF2 against r²SCAN+rVV10": {"on_each_member's_sign": {"agree": 3, "disagree": 0}, "on_each_pair's_order": {"agree": 2, "disagree": 0, "too_close_to_tell": 1}, "mean_difference": 0.0133, "mean_absolute_difference_as_percent_of_the_mean_size": 5.2, "mean_absolute_difference_in_changes_between_members_as_percent_of_their_mean_size": 60.0}, "RPBE-D3 against r²SCAN+rVV10": {"on_each_member's_sign": {"agree": 3, "disagree": 0}, "on_each_pair's_order": {"agree": 2, "disagree": 0, "too_close_to_tell": 1}, "mean_difference": -0.00333, "mean_absolute_difference_as_percent_of_the_mean_size": 1.9, "mean_absolute_difference_in_changes_between_members_as_percent_of_their_mean_size": 20.0}, "HSE06-D3 against r²SCAN+rVV10": {"on_each_member's_sign": {"agree": 3, "disagree": 0}, "on_each_pair's_order": {"agree": 0, "disagree": 0, "too_close_to_tell": 3}, "mean_difference": -0.157, "mean_absolute_difference_as_percent_of_the_mean_size": 30.3, "mean_absolute_difference_in_changes_between_members_as_percent_of_their_mean_size": 90.0}, "ωB97M-V against r²SCAN+rVV10": {"on_each_member's_sign": {"agree": 2, "disagree": 0}, "on_each_pair's_order": {"agree": 0, "disagree": 0, "too_close_to_tell": 1}, "mean_difference": -0.105, "mean_absolute_difference_as_percent_of_the_mean_size": 21.4, "mean_absolute_difference_in_changes_between_members_as_percent_of_their_mean_size": null}}}]}